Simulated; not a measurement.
{"subject": "Diffusion of P in place of Ni, with one Ni vacancy, along the Σ5 (210)[001] symmetric tilt boundary of NiAl (CsCl type)", "series": ["Vacancies, alone or with a guest, diffusing along the Σ5 (210)[001] symmetric tilt boundary of NiAl (CsCl type), in which the moving element changes", "Diffusion of P in place of Ni, with one Ni vacancy, along grain boundaries of NiAl (CsCl type), in which the boundary changes"], "method": "Plane-wave PAW r²SCAN, at a cutoff of 480 eV, with no spin–orbit coupling, zero-point energy, tunnelling or entropy. The periodic cell has 176 sites and one defect, 8.6 Å from its images. Its size is fixed, as are the atoms at its second boundary, 14.4 Å away. The perfect crystal's cell has 128 sites, and meshes that are about as dense. A learned potential proposed the defect's forms and the hops between them, some of several atoms at once, within about 4.5 Å of the boundary. An optimiser of ours then relaxed on r²SCAN's forces the forms that might be lowest, and the forms and saddles of the lowest routes, aiming at 0.03 eV/Å, on 5 k-points and with a Gaussian smearing of 0.25 eV. Those runs had no spin. It passed by those of the host's hops that the potential, corrected by the case's DFT results, put about 0.3 eV or more under their route's top. For some lesser hop it found only a path that stays under the route's top, and no saddle. Hops in which atoms pass from site to site in a ring round the cell, or that take an antisite about half its width from the rest of the defect, were left out. Each relaxed hop was traced from end to end, in steps that move no atom by more than about 1 Å, so a short one may have no points but its ends and its top. No frequencies were calculated. Each energy is a single point on 27 k-points, with a search for lower electronic states, extrapolated from a smearing of 0.15 eV. There the program solves a few k-points and interpolates to the rest, and the search's trials take a coarser mesh. The other methods are such single points on r²SCAN's deciding structures, on 27 k-points, scaled to their own volume of NiAl: PBEsol (360 eV, lengths × 0.9993) and RPBE (360 eV, lengths × 1.0186). Lengths, charges and moments are r²SCAN's. A route is a chain of hops that carries P on without end, at least partly along the named direction, and its migration barrier is its highest point over that defect's lowest form. A guest and its vacancy or extra atom travel together, within about half the cell's width, so routes on which they part are left out. Of the host's atoms only Ni was sent from site to site, so forms and routes with antisites weren't sought, though any that turned up count. They could raise or lower the barrier. Each migration barrier counts from the lowest state in its own cell, so where the boundary binds the mover it can have a higher one than the crystal and still carry more.", "known_errors": "In random cases without a gap, a second search, twice as hard and on another potential, changed the easiest direction's value by 0.03 eV on average (2% of the mean value), and by over 0.1 eV in 4 of 32, and the other direction's by 0.02 eV on average (1% of the mean value), and by over 0.1 eV in 3 of 32. In tests, mostly of metals' grain boundaries, a new search in a cell of about twice the area changed the easiest direction's value by 0.15 eV on average (8% of the mean value), and by over 0.1 eV in 7 of 12, and the other direction's by 0.13 eV on average (6% of the mean value), and by over 0.1 eV in 3 of 11. One ordered boundary or interface at 0 K isn't a real one, which is more disordered and has many routes. ", "lab_check": "Too few measurements could be compared to pass or fail our migration barriers in conducting compounds. The mean error of r²SCAN was 1.56 eV for 3 loosely measured activation energies of guests in films of TiN (205% of their size, with all of ours too high). Such measurements disagree widely, and a film may have open gaps between its grains.", "clean_boundary": {"method": "r²SCAN", "crystal": "CsCl type", "sigma": 5, "disorientation_deg": 36.87, "energy_J_m2": 1.189, "excess_volume_A": 0.34, "work_of_separation_J_m2": 3.28, "roomiest_hole_radius_A": 1.98, "roomiest_hole_radius_in_the_bulk_A": 1.6, "repeat_in_coincidence_cells": 1, "found_by": "A search of 932 trials on interatomic potentials, ranked by the learned PET-MAD, varied the grains' slide, the boundary's number of atoms and its repeat, at the crystal's composition. r²SCAN relaxed the lowest candidates, and this is the lowest of those that ended soundly, or the simplest that ties with it."}, "doubts": ["At the boundary a lone Ni vacancy's lowest route passes through antisites in r²SCAN. Those weren't sought systematically beside the guest, so the guest's barrier may be too high, and its values don't compare with that vacancy's.", "Some of these results are doubtful; see the notes after them."], "in_the_perfect_crystal": [{"defect": "P in place of Ni, with one Ni vacancy", "searched": {"PET-MAD": {"starts": 20, "forms": 11, "paths": 55}, "r²SCAN": {"forms": 5, "paths": 3}}, "forms": [{"form": "A", "P": {"neighbours_A": {"Al": [2.49, 2.49, 2.5, 2.5, 2.59, 2.59, 2.6, 2.6], "Ni": [2.86, 2.87, 2.88, 2.89, 3.11]}, "next_atom_beyond_those_A": 3.97, "Voronoi_volume_A3": 12.9, "from_the_nearest_Ni_site_A": 0.13, "Bader_charge_e": -2.21}, "emptiest_Ni_site_before_it_was_emptied": {"neighbours_A": {"Al": [2.48, 2.48, 2.48, 2.48, 2.48, 2.48, 2.48, 2.48], "Ni": [2.86, 2.86, 2.86, 2.86, 2.86, 2.86]}, "next_atom_beyond_those_A": 4.05, "Voronoi_volume_A3": 11.7}, "nearest_atom_to_that_site_now_A": 2.43, "P_to_that_A": 2.73, "over_the_lowest_form_eV": {"r²SCAN": 0.0}}, {"form": "B", "P": {"neighbours_A": {"Al": [2.5, 2.5, 2.51, 2.51, 2.63, 2.64, 2.64, 2.8], "Ni": [2.57, 2.58, 2.59, 3.16, 3.17, 3.17]}, "next_atom_beyond_those_A": 3.78, "Voronoi_volume_A3": 12.6, "from_the_nearest_Ni_site_A": 0.36}, "emptiest_Ni_site_before_it_was_emptied": {"neighbours_A": {"Al": [2.48, 2.48, 2.48, 2.48, 2.48, 2.48, 2.48, 2.48], "Ni": [2.86, 2.86, 2.86, 2.86, 2.86, 2.86]}, "next_atom_beyond_those_A": 4.05, "Voronoi_volume_A3": 11.7}, "nearest_atom_to_that_site_now_A": 2.1, "P_to_that_A": 4.6, "over_the_lowest_form_eV": {"r²SCAN": 0.01}}, {"form": "C", "P": {"neighbours_A": {"Ni": [2.25, 2.34, 2.34, 2.36, 2.38, 2.38], "Al": [2.59, 2.72, 2.72, 2.86]}, "next_atom_beyond_those_A": 3.01, "Voronoi_volume_A3": 12.0, "from_the_nearest_Ni_site_A": 2.25, "Bader_charge_e": -0.83}, "antisites": ["Al on Ni, 4.0 Å from the empty site", "P on Al, 2.5 Å from the empty site"], "element_of_the_empty_site": "Ni", "emptiest_Ni_site_before_it_was_emptied": {"neighbours_A": {"Al": [2.48, 2.48, 2.48, 2.48, 2.48, 2.48, 2.48, 2.48], "Ni": [2.86, 2.86, 2.86, 2.86, 2.86, 2.86]}, "next_atom_beyond_those_A": 4.05, "Voronoi_volume_A3": 11.7}, "nearest_atom_to_that_site_now_A": 0.13, "P_to_that_A": 2.71, "host_atoms_well_off_their_sites": 1, "over_the_lowest_form_eV": {"r²SCAN": 0.39}}, {"form": "D", "P": {"neighbours_A": {"Ni": [2.23, 2.29, 2.32, 2.32, 2.33, 2.34]}, "next_atom_beyond_those_A": 2.67, "Voronoi_volume_A3": 11.9, "from_the_nearest_Ni_site_A": 2.23, "Bader_charge_e": -0.77}, "antisites": ["Al on Ni, 2.9 Å from the empty site", "P on Al, 2.5 Å from the empty site"], "element_of_the_empty_site": "Ni", "emptiest_Ni_site_before_it_was_emptied": {"neighbours_A": {"Al": [2.48, 2.48, 2.48, 2.48, 2.48, 2.48, 2.48, 2.48], "Ni": [2.86, 2.86, 2.86, 2.86, 2.86, 2.86]}, "next_atom_beyond_those_A": 4.05, "Voronoi_volume_A3": 11.7}, "nearest_atom_to_that_site_now_A": 0.08, "P_to_that_A": 2.73, "host_atoms_well_off_their_sites": 1, "over_the_lowest_form_eV": {"r²SCAN": 0.63}}], "main_hops": [{"hop": 1, "between_forms": ["A", "A"], "atoms_that_move_A": [["P", 2.6]], "P_at_the_top": {"neighbours_A": {"Al": [2.26, 2.26, 2.26, 2.27]}, "next_atom_beyond_those_A": 3.27, "Voronoi_volume_A3": 15.8, "Bader_charge_e": -2.0}, "top_over_its_two_ends_eV": {"r²SCAN": [1.76, 1.76]}, "top_over_the_lowest_form_eV": {"r²SCAN": 1.76}}, {"hop": 2, "between_forms": ["C", "D"], "atoms_that_move_A": [["Ni", 2.77]], "Ni_at_the_top": {"neighbours_A": {"P": [2.04], "Al": [2.28, 2.32, 2.57, 2.66], "Ni": [2.66, 2.75, 2.78]}, "next_atom_beyond_those_A": 3.1, "Voronoi_volume_A3": 14.5}, "top_over_its_two_ends_eV": {"r²SCAN": [1.59, 1.36]}, "top_over_the_lowest_form_eV": {"r²SCAN": 1.99}}], "lowest_route_in_any_direction": {"hops_in_a_repeat": 9, "repeat_A": 2.86, "highest_hop": 2, "migration_barrier_eV": {"r²SCAN": 1.99, "PBEsol": 1.95, "RPBE": 1.82}}}], "at_the_boundary": [{"defect": "P in place of Ni, with one Ni vacancy", "searched": {"PET-MAD": {"starts": 114, "forms": 160, "paths": 907}, "r²SCAN": {"forms": 36, "paths": 20, "further_tops_looked_at": 27}}, "forms": [{"form": "A", "P": {"height_A": 1.0, "neighbours_A": {"Ni": [2.21, 2.26, 2.35, 2.44], "Al": [2.43]}, "next_atom_beyond_those_A": 2.7, "Voronoi_volume_A3": 12.9, "from_the_nearest_Ni_site_A": 2.21, "Bader_charge_e": -1.21}, "antisites": ["Al on Ni, 2.5 Å from the empty site", "P on Al, 2.4 Å from the empty site"], "element_of_the_empty_site": "Ni", "emptiest_Ni_site_before_it_was_emptied": {"height_A": 0.35, "neighbours_A": {"Al": [2.4, 2.4, 2.42, 2.42, 2.57, 2.64], "Ni": [2.48, 2.48, 2.67, 2.86, 2.86, 2.96]}, "next_atom_beyond_those_A": 3.85, "Voronoi_volume_A3": 12.1}, "nearest_atom_to_that_site_now_A": 0.63, "P_to_that_A": 2.88, "host_atoms_well_off_their_sites": 1, "over_the_lowest_form_eV": {"r²SCAN": 0.0}}, {"form": "B", "P": {"height_A": 0.17, "neighbours_A": {"Ni": [2.22, 2.28, 2.53], "Al": [2.49, 2.53, 2.58, 2.63, 2.67, 2.67]}, "next_atom_beyond_those_A": 3.07, "Voronoi_volume_A3": 12.8, "from_the_nearest_Ni_site_A": 0.27, "Bader_charge_e": -1.73}, "emptiest_Ni_site_before_it_was_emptied": {"height_A": 2.74, "neighbours_A": {"Al": [2.48, 2.48, 2.49, 2.49, 2.51, 2.51, 2.56, 2.56], "Ni": [2.67, 2.78, 2.86, 2.86, 2.87, 2.9]}, "next_atom_beyond_those_A": 3.92, "Voronoi_volume_A3": 11.9}, "nearest_atom_to_that_site_now_A": 2.42, "P_to_that_A": 2.82, "over_the_lowest_form_eV": {"r²SCAN": 0.08}}, {"form": "C", "P": {"height_A": 0.1, "neighbours_A": {"Ni": [2.18, 2.27, 2.41], "Al": [2.45, 2.5, 2.6, 2.65, 2.68, 2.68]}, "next_atom_beyond_those_A": 2.96, "Voronoi_volume_A3": 12.3, "from_the_nearest_Ni_site_A": 0.41, "Bader_charge_e": -1.68}, "emptiest_Ni_site_before_it_was_emptied": {"height_A": 1.6, "neighbours_A": {"Al": [2.37, 2.37, 2.43, 2.43, 2.44, 2.44], "Ni": [2.48, 2.48, 2.68, 2.76, 2.86, 2.86]}, "next_atom_beyond_those_A": 3.4, "Voronoi_volume_A3": 11.3}, "nearest_atom_to_that_site_now_A": 2.27, "P_to_that_A": 4.96, "over_the_lowest_form_eV": {"r²SCAN": 0.21}}, {"form": "D", "P": {"height_A": 0.11, "neighbours_A": {"Ni": [2.22, 2.26, 2.47], "Al": [2.48, 2.55, 2.56, 2.61, 2.65, 2.66]}, "next_atom_beyond_those_A": 2.91, "Voronoi_volume_A3": 12.3, "from_the_nearest_Ni_site_A": 0.3, "Bader_charge_e": -1.68}, "emptiest_Ni_site_before_it_was_emptied": {"height_A": 0.35, "neighbours_A": {"Al": [2.4, 2.4, 2.42, 2.42, 2.57, 2.64], "Ni": [2.48, 2.48, 2.67, 2.86, 2.86, 2.96]}, "next_atom_beyond_those_A": 3.85, "Voronoi_volume_A3": 12.1}, "nearest_atom_to_that_site_now_A": 2.26, "P_to_that_A": 5.56, "over_the_lowest_form_eV": {"r²SCAN": 0.38}}, {"form": "E", "P": {"height_A": 0.23, "neighbours_A": {"Ni": [2.18, 2.26, 2.52, 2.56], "Al": [2.44, 2.47, 2.62, 2.71]}, "next_atom_beyond_those_A": 2.87, "Voronoi_volume_A3": 12.6, "from_the_nearest_Ni_site_A": 0.47}, "emptiest_Ni_site_before_it_was_emptied": {"height_A": 2.74, "neighbours_A": {"Al": [2.48, 2.48, 2.49, 2.49, 2.51, 2.51, 2.56, 2.56], "Ni": [2.67, 2.78, 2.86, 2.86, 2.87, 2.9]}, "next_atom_beyond_those_A": 3.92, "Voronoi_volume_A3": 11.9}, "nearest_atom_to_that_site_now_A": 2.37, "P_to_that_A": 5.46, "over_the_lowest_form_eV": {"r²SCAN": 0.45}}, {"form": "F", "P": {"height_A": 0.38, "neighbours_A": {"Ni": [2.15, 2.15, 2.17, 2.22, 2.22], "Al": [2.32, 2.33, 2.33]}, "next_atom_beyond_those_A": 2.86, "Voronoi_volume_A3": 9.4, "from_the_nearest_Ni_site_A": 2.14, "Bader_charge_e": -1.69}, "emptiest_Ni_site_before_it_was_emptied": {"height_A": 1.6, "neighbours_A": {"Al": [2.37, 2.37, 2.43, 2.43, 2.44, 2.44], "Ni": [2.48, 2.48, 2.68, 2.76, 2.86, 2.86]}, "next_atom_beyond_those_A": 3.4, "Voronoi_volume_A3": 11.3}, "nearest_atom_to_that_site_now_A": 2.27, "P_to_that_A": 3.66, "over_the_lowest_form_eV": {"r²SCAN": 0.86}}, {"form": "G", "P": {"height_A": 1.05, "neighbours_A": {"Ni": [2.26, 2.28, 2.28, 2.29]}, "next_atom_beyond_those_A": 2.6, "Voronoi_volume_A3": 14.6, "from_the_nearest_Ni_site_A": 2.27, "Bader_charge_e": -0.87}, "antisites": ["Al on Ni, 2.9 Å from the empty site", "P on Al, 2.4 Å from the empty site"], "element_of_the_empty_site": "Ni", "emptiest_Ni_site_before_it_was_emptied": {"height_A": 0.35, "neighbours_A": {"Al": [2.4, 2.4, 2.42, 2.42, 2.57, 2.64], "Ni": [2.48, 2.48, 2.67, 2.86, 2.86, 2.96]}, "next_atom_beyond_those_A": 3.85, "Voronoi_volume_A3": 12.1}, "nearest_atom_to_that_site_now_A": 0.11, "P_to_that_A": 2.54, "host_atoms_well_off_their_sites": 1, "over_the_lowest_form_eV": {"r²SCAN": 1.08}}, {"form": "H", "P": {"height_A": 0.19, "neighbours_A": {"Ni": [2.27, 2.28, 2.64, 2.95], "Al": [2.47, 2.61, 2.64, 2.64, 2.68, 2.77]}, "next_atom_beyond_those_A": 3.27, "Voronoi_volume_A3": 14.4, "from_the_nearest_Ni_site_A": 0.24}, "antisites": ["Al on Ni, 2.4 Å from the empty site"], "element_of_the_empty_site": "Al", "emptiest_Ni_site_before_it_was_emptied": {"height_A": 0.35, "neighbours_A": {"Al": [2.4, 2.4, 2.42, 2.42, 2.57, 2.64], "Ni": [2.48, 2.48, 2.67, 2.86, 2.86, 2.96]}, "next_atom_beyond_those_A": 3.85, "Voronoi_volume_A3": 12.1}, "nearest_atom_to_that_site_now_A": 0.04, "P_to_that_A": 2.78, "host_atoms_well_off_their_sites": 1, "over_the_lowest_form_eV": {"r²SCAN": 1.36}}], "main_hops": [{"hop": 1, "between_forms": ["one that isn't listed", "one that isn't listed"], "atoms_that_move_A": [["Al", 2.56], ["P", 2.39], ["Ni", 2.2]], "P_at_the_top": {"height_A": 0.15, "neighbours_A": {"Ni": [2.16, 2.18, 2.22, 2.24], "Al": [2.24, 2.28, 2.38]}, "next_atom_beyond_those_A": 3.09, "Voronoi_volume_A3": 11.4}, "top_over_the_lowest_form_eV": {"r²SCAN": 1.05}}, {"hop": 2, "between_forms": ["F", "C"], "atoms_that_move_A": [["Ni", 2.57], ["P", 2.48]], "P_at_the_top": {"height_A": 0.34, "neighbours_A": {"Ni": [2.1, 2.16, 2.17, 2.24, 2.27], "Al": [2.27, 2.36, 2.42]}, "next_atom_beyond_those_A": 3.15, "Voronoi_volume_A3": 9.7, "Bader_charge_e": -1.55}, "top_over_its_two_ends_eV": {"r²SCAN": [0.21, 0.87]}, "top_over_the_lowest_form_eV": {"r²SCAN": 1.07}}, {"hop": 3, "between_forms": ["G", "H"], "atoms_that_move_A": [["P", 2.31]], "P_at_the_top": {"height_A": 0.47, "neighbours_A": {"Ni": [2.29, 2.36, 2.86], "Al": [2.45, 2.54, 2.55, 2.7]}, "next_atom_beyond_those_A": 3.09, "Voronoi_volume_A3": 15.7, "Bader_charge_e": -1.37}, "top_over_its_two_ends_eV": {"r²SCAN": [0.77, 0.49]}, "top_over_the_lowest_form_eV": {"r²SCAN": 1.85}}, {"hop": 4, "between_forms": ["E", "D"], "atoms_that_move_A": [["Ni", 2.67]], "Ni_at_the_top": {"height_A": 1.26, "neighbours_A": {"Al": [2.25, 2.26, 2.32, 2.41]}, "next_atom_beyond_those_A": 2.66, "Voronoi_volume_A3": 14.8, "Bader_charge_e": -1.42}, "top_over_its_two_ends_eV": {"r²SCAN": [2.01, 2.07]}, "top_over_the_lowest_form_eV": {"r²SCAN": 2.45}}], "lowest_route_along_[001]": {"hops_in_a_repeat": 11, "repeat_A": {"[001]": 2.86, "[1-20]": 0.0}, "highest_hop": 2, "migration_barrier_eV": {"r²SCAN": 1.07, "PBEsol": 1.11, "RPBE": 0.95}}, "lowest_route_along_[1-20]": {"hops_in_a_repeat": 18, "repeat_A": {"[001]": 5.73, "[1-20]": 6.4}, "highest_hop": 4, "migration_barrier_eV": {"r²SCAN": 2.45, "PBEsol": 2.29, "RPBE": 2.04}}}], "result": {"in the perfect crystal": {"migration_barrier_eV": {"r²SCAN": 1.99, "PBEsol": 1.95, "RPBE": 1.82}}, "along [001]": {"migration_barrier_eV": {"r²SCAN": 1.07, "PBEsol": 1.11, "RPBE": 0.95}}, "along [1-20]": {"migration_barrier_eV": {"r²SCAN": 2.45, "PBEsol": 2.29, "RPBE": 2.04}}, "segregation_energy_eV_negative_if_bound": {"r²SCAN": -1.73, "PBEsol": -1.58, "RPBE": -1.44}, "easiest_top_over_the_lowest_state_in_the_perfect_crystal_eV": {"r²SCAN": -0.66, "PBEsol": -0.47, "RPBE": -0.49}, "easiest_direction_less_the_perfect_crystal_eV": {"r²SCAN": -0.91, "PBEsol": -0.84, "RPBE": -0.87}, "agreement": "The methods agree on the sign. In r²SCAN, PBEsol and RPBE the migration barrier is lower along the boundary. They span 0.07 eV, or 8% of the largest.", "with_the_segregation_energy_counted": {"about": "That difference plus the segregation energy is the change in the activation energy of the flux that this defect carries, while it's dilute and in equilibrium with the perfect crystal. A strongly bound one soon fills its sites, and then gains less. Another defect may carry more.", "easiest_direction_less_the_perfect_crystal_eV": {"r²SCAN": -2.65, "PBEsol": -2.42, "RPBE": -2.31}, "agreement": "The methods agree on the sign. In r²SCAN, PBEsol and RPBE that flux has a lower activation energy along the boundary. They span 0.34 eV, or 13% of the largest."}, "log10_rates": {"about": "The common logarithm of (kT/h) exp(−E/kT), per second, with that migration barrier as E. The prefactor is assumed, and entropies and correlation are left out, so it may be off by a few powers of ten. It's for a defect that is already there.", "at_100_C": {"easiest direction": {"r²SCAN": -1.6, "PBEsol": -2.1, "RPBE": 0.1, "spread": 2.2}, "perfect crystal": {"r²SCAN": -14.0, "PBEsol": -13.4, "RPBE": -11.7, "spread": 2.3}}, "at_400_C": {"easiest direction": {"r²SCAN": 5.1, "PBEsol": 4.8, "RPBE": 6.0, "spread": 1.2}, "perfect crystal": {"r²SCAN": -1.8, "PBEsol": -1.5, "RPBE": -0.5, "spread": 1.3}}}}, "structures": {"of": "P in place of Ni, with one Ni vacancy, at the boundary, relaxed in r²SCAN", "cell_A": [[5.7275, 6.4036, 0.0], [-5.7275, 6.4036, 0.0], [0.0, 0.0, 28.8485]], "boundary_at_z_A": 14.42, "symbols": "Al Al Al Al Al Al Al Al Al Al Al Al Ni Ni Ni Ni Ni Ni Ni Ni Ni Ni Ni Ni Al Al Al Al Al Al Al Al Al Al Al Al Al Al Al Al Al Al Al Al Al Al Al Al Al Al Al Al Al Al Al Al Al Al Al Al Al Al Al Al Al Al Al Al Al Al Al Al Al Al Al Al Al Al Al Al Al Al Al Al Al Al Al Al Al Al Al Al Al Al Al Al Al Al Al Al Ni Ni Ni Ni Ni Ni Ni Ni Ni Ni Ni Ni Ni Ni Ni Ni Ni Ni Ni Ni Ni Ni Ni Ni Ni Ni Ni Ni Ni Ni Ni Ni Ni Ni Ni Ni Ni Ni Ni Ni Ni Ni Ni Ni Ni Ni Ni Ni Ni Ni Ni Ni Ni Ni Ni Ni Ni Ni Ni Ni Ni Ni Ni Ni Ni Ni Ni Ni Ni Ni Ni Ni Ni Ni P", "lowest_form_A": [[-2.15, 10.8, 0.75], [-2.15, 8.12, 1.89], [-0.72, 8.63, 28.1], [0.72, 4.4, 0.75], [0.72, 1.72, 1.89], [2.15, 2.23, 28.1], [0.72, 10.8, 0.75], [0.72, 8.12, 1.89], [2.15, 8.63, 28.1], [3.58, 10.8, 0.75], [3.58, 8.12, 1.89], [5.01, 8.63, 28.1], [-0.72, 12.58, 1.6], [-2.15, 10.45, 27.23], [-2.15, 6.72, 28.5], [2.15, 6.18, 1.6], [0.72, 4.04, 27.23], [0.72, 0.32, 28.5], [2.15, 12.58, 1.6], [0.72, 10.45, 27.23], [0.72, 6.72, 28.5], [5.01, 12.58, 1.6], [3.58, 10.45, 27.23], [3.58, 6.72, 28.5], [-2.15, 11.94, 3.39], [-2.16, 9.39, 4.58], [-2.16, 6.82, 5.87], [-2.17, 10.66, 7.18], [-2.18, 8.11, 8.44], [-2.18, 11.96, 9.74], [-2.21, 9.38, 11.03], [-2.19, 6.83, 12.29], [-2.15, 10.6, 13.66], [-0.69, 8.44, 15.15], [-0.63, 11.19, 16.29], [-0.7, 7.28, 17.82], [-0.71, 9.82, 19.01], [-0.7, 12.38, 20.3], [-0.71, 8.54, 21.59], [-0.71, 11.08, 22.86], [-0.71, 7.24, 24.16], [-0.71, 9.8, 25.39], [-0.71, 12.37, 26.73], [0.71, 5.54, 3.39], [0.71, 2.99, 4.58], [0.7, 0.42, 5.87], [0.71, 4.26, 7.18], [0.7, 1.71, 8.43], [0.7, 5.56, 9.76], [0.7, 2.99, 11.03], [0.63, 0.43, 12.17], [0.65, 4.23, 13.64], [1.78, 0.04, 14.44], [2.16, 4.76, 16.34], [2.12, 0.83, 17.77], [2.17, 3.43, 19.01], [2.17, 5.98, 20.29], [2.15, 2.13, 21.58], [2.16, 4.68, 22.85], [2.15, 0.84, 24.16], [2.15, 3.4, 25.39], [2.15, 5.97, 26.73], [0.71, 11.94, 3.39], [0.7, 9.39, 4.58], [0.7, 6.83, 5.88], [0.68, 10.66, 7.17], [0.69, 8.12, 8.43], [0.69, 11.95, 9.72], [0.69, 9.4, 10.97], [0.71, 6.84, 12.3], [0.65, 10.53, 13.65], [2.19, 8.45, 15.17], [2.2, 11.05, 16.44], [2.16, 7.3, 17.81], [2.18, 9.82, 19.0], [2.16, 12.38, 20.3], [2.17, 8.54, 21.59], [2.16, 11.08, 22.86], [2.16, 7.24, 24.16], [2.15, 9.8, 25.39], [2.15, 12.37, 26.73], [3.58, 11.94, 3.39], [3.57, 9.39, 4.58], [3.56, 6.83, 5.87], [3.58, 10.66, 7.17], [3.56, 8.12, 8.42], [3.55, 11.96, 9.73], [3.56, 9.42, 10.98], [3.55, 6.83, 12.3], [3.56, 10.62, 13.68], [5.12, 8.36, 15.19], [5.02, 11.12, 16.3], [5.06, 7.24, 17.76], [5.04, 9.83, 19.0], [5.03, 12.39, 20.3], [5.04, 8.54, 21.58], [5.03, 11.08, 22.86], [5.02, 7.24, 24.16], [5.02, 9.8, 25.39], [5.01, 12.37, 26.73], [-0.72, 10.02, 2.64], [-0.72, 7.52, 3.92], [-0.74, 11.29, 5.27], [-0.74, 8.73, 6.49], [-0.74, 12.6, 7.81], [-0.75, 10.04, 9.11], [-0.75, 7.48, 10.37], [-0.75, 11.27, 11.67], [-0.75, 8.73, 12.81], [-2.12, 9.22, 17.04], [-2.1, 11.71, 18.32], [-2.15, 7.92, 19.67], [-2.13, 10.48, 20.91], [-2.14, 6.6, 22.24], [-2.14, 9.14, 23.51], [-2.14, 11.73, 24.8], [-2.14, 7.91, 26.1], [2.14, 3.61, 2.64], [2.14, 1.11, 3.92], [2.14, 4.88, 5.27], [2.13, 2.32, 6.48], [2.13, 6.2, 7.81], [2.12, 3.64, 9.13], [2.12, 1.06, 10.36], [2.13, 4.88, 11.71], [2.07, 2.29, 13.08], [2.15, 6.08, 14.09], [-0.65, -0.27, 14.09], [0.75, 2.82, 17.04], [0.74, 5.31, 18.34], [0.74, 1.51, 19.63], [0.73, 4.08, 20.9], [0.73, 0.19, 22.23], [0.73, 2.74, 23.51], [0.72, 5.33, 24.8], [0.72, 1.51, 26.1], [2.14, 10.02, 2.64], [2.14, 7.52, 3.93], [2.14, 11.29, 5.27], [2.13, 8.74, 6.49], [2.13, 12.58, 7.79], [2.12, 10.04, 9.06], [2.13, 7.5, 10.36], [2.11, 11.3, 11.69], [2.14, 8.78, 12.82], [3.55, 13.07, 16.0], [0.71, 6.68, 16.02], [0.7, 9.23, 17.05], [0.72, 11.69, 18.37], [0.74, 7.93, 19.69], [0.73, 10.47, 20.92], [0.73, 6.61, 22.23], [0.72, 9.15, 23.5], [0.72, 11.73, 24.8], [0.72, 7.91, 26.1], [5.01, 10.02, 2.64], [5.0, 7.52, 3.92], [5.01, 11.29, 5.27], [5.0, 8.73, 6.48], [5.0, 12.6, 7.82], [5.0, 10.06, 9.11], [4.96, 7.5, 10.33], [4.97, 11.31, 11.69], [4.97, 8.74, 12.85], [4.99, 12.54, 14.06], [3.58, 6.66, 16.02], [3.66, 9.17, 17.06], [3.6, 11.73, 18.35], [3.61, 7.92, 19.67], [3.6, 10.48, 20.91], [3.6, 6.6, 22.23], [3.6, 9.14, 23.51], [3.59, 11.73, 24.79], [3.58, 7.91, 26.1], [-3.51, 8.63, 15.42]], "top_of_the_easiest_route_A": [[-2.15, 10.8, 0.75], [-2.15, 8.12, 1.89], [-0.72, 8.63, 28.1], [0.72, 4.4, 0.75], [0.72, 1.72, 1.89], [2.15, 2.23, 28.1], [0.72, 10.8, 0.75], [0.72, 8.12, 1.89], [2.15, 8.63, 28.1], [3.58, 10.8, 0.75], [3.58, 8.12, 1.89], [5.01, 8.63, 28.1], [-0.72, 12.58, 1.6], [-2.15, 10.45, 27.23], [-2.15, 6.72, 28.5], [2.15, 6.18, 1.6], [0.72, 4.04, 27.23], [0.72, 0.32, 28.5], [2.15, 12.58, 1.6], [0.72, 10.45, 27.23], [0.72, 6.72, 28.5], [5.01, 12.58, 1.6], [3.58, 10.45, 27.23], [3.58, 6.72, 28.5], [-2.14, 11.92, 3.38], [-2.15, 9.36, 4.56], [-2.14, 6.77, 5.85], [-2.15, 10.58, 7.14], [-2.15, 8.02, 8.4], [-2.15, 11.82, 9.64], [-2.15, 9.29, 10.96], [-2.11, 6.76, 12.23], [-2.16, 10.56, 13.65], [-0.76, 8.46, 15.21], [-0.73, 11.21, 16.36], [-0.7, 7.35, 17.77], [-0.76, 9.91, 19.03], [-0.73, 12.46, 20.3], [-0.73, 8.59, 21.6], [-0.72, 11.14, 22.88], [-0.72, 7.28, 24.17], [-0.72, 9.82, 25.4], [-0.72, 12.38, 26.73], [0.72, 5.52, 3.38], [0.72, 2.96, 4.56], [0.73, 0.37, 5.85], [0.71, 4.18, 7.15], [0.72, 1.62, 8.4], [0.71, 5.44, 9.71], [0.71, 2.88, 10.96], [0.74, 0.28, 12.24], [0.71, 4.15, 13.66], [2.04, 1.96, 15.22], [2.12, 4.83, 16.31], [2.12, 0.94, 17.79], [2.18, 3.51, 19.05], [2.14, 6.06, 20.3], [2.14, 2.19, 21.59], [2.14, 4.73, 22.87], [2.14, 0.87, 24.17], [2.14, 3.42, 25.4], [2.15, 5.98, 26.73], [0.72, 11.92, 3.38], [0.72, 9.36, 4.56], [0.71, 6.78, 5.85], [0.74, 10.58, 7.15], [0.72, 8.03, 8.38], [0.74, 11.84, 9.71], [0.75, 9.29, 10.96], [0.68, 6.73, 12.21], [0.72, 10.62, 13.65], [1.99, 8.62, 15.36], [2.06, 11.29, 16.31], [2.07, 7.35, 17.79], [2.12, 9.9, 19.05], [2.14, 12.45, 20.32], [2.13, 8.59, 21.59], [2.14, 11.13, 22.87], [2.14, 7.28, 24.16], [2.15, 9.82, 25.39], [2.15, 12.38, 26.73], [3.58, 11.92, 3.38], [3.58, 9.35, 4.56], [3.59, 6.77, 5.85], [3.59, 10.58, 7.15], [3.59, 8.02, 8.39], [3.59, 11.85, 9.72], [3.59, 9.26, 10.98], [3.56, 6.6, 11.99], [3.6, 10.58, 13.69], [5.11, 8.76, 15.43], [5.03, 11.29, 16.35], [5.07, 7.36, 17.77], [4.99, 9.91, 19.04], [5.0, 12.45, 20.31], [5.0, 8.6, 21.58], [5.0, 11.13, 22.87], [5.01, 7.28, 24.17], [5.01, 9.82, 25.39], [5.01, 12.38, 26.73], [-0.71, 10.01, 2.63], [-0.72, 7.49, 3.92], [-0.71, 11.24, 5.26], [-0.71, 8.68, 6.47], [-0.7, 12.5, 7.77], [-0.7, 9.93, 9.04], [-0.71, 7.4, 10.31], [-0.7, 11.14, 11.6], [-0.69, 8.7, 12.84], [-2.16, 6.74, 16.04], [-2.18, 9.26, 17.06], [-2.16, 11.84, 18.31], [-2.15, 7.97, 19.69], [-2.15, 10.56, 20.94], [-2.15, 6.65, 22.25], [-2.15, 9.18, 23.52], [-2.15, 11.76, 24.81], [-2.15, 7.93, 26.11], [2.15, 3.61, 2.63], [2.15, 1.09, 3.92], [2.15, 4.84, 5.26], [2.15, 2.27, 6.47], [2.14, 6.1, 7.76], [2.14, 3.53, 9.05], [2.16, 0.98, 10.33], [2.13, 4.74, 11.67], [2.13, 2.24, 12.84], [2.0, 6.09, 14.12], [-0.12, 0.0, 14.55], [0.78, 2.98, 17.16], [0.7, 5.38, 18.39], [0.72, 1.58, 19.65], [0.72, 4.14, 20.93], [0.7, 0.26, 22.24], [0.71, 2.78, 23.5], [0.71, 5.36, 24.81], [0.71, 1.52, 26.11], [2.15, 10.01, 2.63], [2.15, 7.49, 3.92], [2.16, 11.24, 5.25], [2.16, 8.67, 6.45], [2.16, 12.5, 7.78], [2.17, 9.94, 9.06], [2.12, 7.38, 10.27], [2.19, 11.17, 11.69], [2.13, 8.64, 12.94], [2.26, 12.52, 14.08], [-0.72, 6.14, 14.11], [0.65, 9.35, 17.13], [0.71, 11.77, 18.4], [0.68, 7.97, 19.65], [0.69, 10.54, 20.94], [0.71, 6.66, 22.24], [0.71, 9.19, 23.5], [0.71, 11.76, 24.81], [0.71, 7.93, 26.11], [5.01, 10.01, 2.63], [5.02, 7.49, 3.92], [5.01, 11.24, 5.25], [5.02, 8.67, 6.46], [5.01, 12.51, 7.78], [5.01, 9.94, 9.07], [5.05, 7.35, 10.31], [5.08, 8.64, 12.92], [5.0, 11.16, 11.68], [3.57, 6.76, 16.07], [3.53, 9.33, 17.16], [3.55, 11.8, 18.34], [3.57, 8.0, 19.67], [3.57, 10.54, 20.94], [3.57, 6.66, 22.24], [3.57, 9.18, 23.51], [3.58, 11.76, 24.8], [3.58, 7.92, 26.11], [-2.05, 13.85, 14.08]]}, "notes_on_the_results": {"doubts": ["For P in place of Ni, with one Ni vacancy, at the boundary: its lowest form has an atom on another element's site, and might come apart. Such forms weren't sought systematically, so other cells may have one that was missed. In r²SCAN, at the relaxations' settings, it lies 0.08 eV under the lowest relaxed form with none, from which its barriers would be that much lower.", "For P in place of Ni, with one Ni vacancy, at the boundary: its route along [001] passes a form with an atom on another element's site, and such routes weren't sought systematically.", "For P in place of Ni, with one Ni vacancy, at the boundary: its route along [1-20] passes a form with an atom on another element's site, and such routes weren't sought systematically.", "For P in place of Ni, with one Ni vacancy, in the perfect crystal: its route in any direction passes a form with an atom on another element's site, and such routes weren't sought systematically."]}, "run_times": ["search for forms and paths on the learned potential PET-MAD (175 atoms): 5,357 s on 16 vCPUs (Intel Xeon).", "r²SCAN relaxations of forms, paths and saddles in the DFT code, 18 runs (175 atoms): 12 to 153 s each on one H100.", "force constants on the learned potential PET-MAD, from which DFT's optimiser starts, 15 runs (175 atoms): 42 to 450 s each on 8 vCPUs (AMD EPYC, Intel Xeon).", "search for forms and paths on the learned potential PET-MAD, 16 runs (127 to 175 atoms): 3 to 1,597 s each on 8 vCPUs (AMD EPYC, Intel Xeon).", "r²SCAN single point, with a search for lower electronic states, in the DFT code, 18 runs (127 to 175 atoms): 32 to 54 s each on one H100.", "PBEsol stresses of the perfect crystal, for its lattice, in the DFT code (2 atoms): 5 s on 16 vCPUs (AMD EPYC).", "PBEsol single point, with a search for lower electronic states, in the DFT code, 7 runs (127 to 175 atoms): 17 to 28 s each on one H100.", "RPBE stresses of the perfect crystal, for its lattice, in the DFT code (2 atoms): 7 s on 16 vCPUs (AMD EPYC).", "RPBE single point, with a search for lower electronic states, in the DFT code, 8 runs (127 to 175 atoms): 17 to 27 s each on one H100.", "r²SCAN single point, with a search for lower electronic states, in the DFT code, 2 runs (128 to 176 atoms): 32 to 52 s each on one H200.", "PBEsol single point, with a search for lower electronic states, in the DFT code, 2 runs (128 to 176 atoms): 24 to 26 s each on one H200.", "RPBE single point, with a search for lower electronic states, in the DFT code (176 atoms): 27 s on one H200.", "r²SCAN relaxations of forms, paths and saddles in the DFT code, 7 runs (127 atoms): 178 to 525 s each on 8 vCPUs (AMD EPYC, Intel Xeon)."]}